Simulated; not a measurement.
{"formula": "Cs2NbAtBr5", "space_group": "Fmm2", "property": "orbital make-up of the electronic states", "method": {"name": "r²SCAN+rVV10, with Löwdin's projections of the states", "program": "our DFT code", "known_error": "In our tests on 61 crystals, our DFT code and VASP agreed within 0.05 eV on a centre and 1 point on a share nine times in ten, but another choice of orbitals often changes a share by 10 to 60% of itself, and typically moves a centre by 0.1 eV, or by 0.3 for an early metal's d and 0.7 for a metal's p."}, "notes": ["Our DFT code projects the states on free atoms' orbitals, made orthogonal by Löwdin's method, and our own script averages over energy, so counts and shares are approximate.", "A shell's centre is the mean energy of the middle 80% of its filled states, over all its element's atoms, and its marks are the means around their 10% and 90% points. Its count includes its share of the bonds, so a formally empty shell has one too.", "Energies are from the valence-band top, and states are counted down to −17 eV. A shell may have gaps between its marks, so its centre is a mean and needn't be a level. Weight in a distant band can pull a mark far out, and the centre too.", "The shares of the highest filled and the lowest empty state are means over any states that are degenerate with them. Those within 0.3 eV can differ, since a flatter band nearby can outweigh that state.", "The rest of the states lies in shells that aren't named, such as most elements' outer s, or in no orbital, as between the atoms. Most metals' empty p shells aren't projected on, so their neighbours' counts and shares take in part of that weight.", "The empty d shell of Cs isn't projected on, so the other atoms' shares take in part of that weight.", "These states are calculated without spin–orbit coupling, which would split At 6p, Br 4p and Cs 5p.", "The remaining notes are on the crystal's structure and ground state.", "Nearly all the compounds of At from which the hull is built are copies of like elements' compounds, so a missing competing phase is likelier than usual.", "Spin–orbit coupling, left out unless a result names it, is strong in At. In our r²SCAN tests it raised four astatides' formation energies by 0.2 eV per At atom, lowered KAtF₄'s by as much, and narrowed the astatides' gaps by up to 0.9 eV.", "Without a U, the gap in r²SCAN+rVV10 of a compound with moments on an open d shell can be several times too narrow.", "r²SCAN+rVV10 can choose the wrong magnetic order, or give one to a crystal that really has none."], "structure": {"cell": {"a": 10.597, "b": 11.262, "c": 10.985}, "sites": [["Cs", "8b", 0.25, 0.25, 0], ["Nb", "4a", 0, 0, 0.2491], ["At", "4a", 0, 0, 0.5149], ["Br", "4a", 0, 0, 0.012], ["Br", "8c", 0, 0.2317, 0.2502], ["Br", "8d", 0.2401, 0, 0.2556]], "relaxed_in": "r²SCAN+rVV10", "starting_structure": "a guess, made by putting other elements into another crystal's structure, with its cell estimated from like compounds, by learned potentials and a fit to DFT's volumes"}, "values": {"filled_shells": {"Cs 5p": {"electrons_per_atom": 6.0, "centre_eV": -8.2, "lower_mark_eV": -8.3, "upper_mark_eV": -8.1}, "Nb 4d": {"electrons_per_atom": 3.7, "centre_eV": null, "lower_mark_eV": null, "upper_mark_eV": 0.0}, "At 6p": {"electrons_per_atom": 5.4, "centre_eV": -1.83, "lower_mark_eV": -3.8, "upper_mark_eV": -1.1}, "Br 4p": {"electrons_per_atom": 5.4, "centre_eV": -3.1, "lower_mark_eV": -4.4, "upper_mark_eV": -1.9}}, "shares_within_0.3_eV_of_the_valence_band_top_percent": {"Nb 4d": 65, "Br 4p": 22, "At 6p": 10, "the rest": 4}, "shares_within_0.3_eV_of_the_conduction_band_bottom_percent": {"Nb 4d": 73, "Br 4p": 21, "At 6p": 2, "the rest": 4}, "shares_of_the_highest_filled_state_percent": {"Nb 4d": 64, "Br 4p": 24, "At 6p": 10, "the rest": 2}, "shares_of_the_lowest_empty_state_percent": {"Nb 4d": 77, "Br 4p": 17, "At 6p": 1, "the rest": 5}}, "ground_state": {"method": "r²SCAN+rVV10", "program": "our DFT code", "energy_above_hull_meV_per_atom": 13, "magnetic_order": "antiferromagnetic"}, "notes_on_the_results": {"notes": ["Part of Nb 4d lies far down, among the s bands, which pull its lower mark down to −8.6 eV, and can pull its centre too, which comes out at −3.43 eV, so neither is given as a value.", "The highest energy at which Cs 5p holds most of the states is −8.10 eV, and the next band begins 2.85 eV above that.", "The remaining notes are on the crystal's structure and ground state.", "The crystal's relaxation began in space group I4mm with 9 atoms in the primitive cell, and didn't keep that symmetry."]}, "run_times": {"this_property": ["Our DFT code, r²SCAN+rVV10 single point with density of states (18 atoms, 48 k-points, 320-point k-mesh for the density of states, spin-polarised): 52 s on 16 vCPUs (AMD EPYC)."]}}